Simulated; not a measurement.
{"property": "how strain changes a point defect's energies", "host": "rhombohedral LaAlO3", "formula": "LaAlO3", "defect": "Si on a site of Al paired with a vacancy of Al", "symbol": "Si_Al–v_Al", "method": "Plane-wave PAW DFT, in a supercell of 160 sites with one k-point away from Γ, Gaussian smearing of 0.01 eV and no symmetry, at 0 K and without vibrations, dispersion or spin–orbit coupling. Each charge starts from its own lowest site, structure and spin, which a search of many sites, rebonded shapes and random moves had found in r²SCAN and HSE06, without strain and with an older build. HSE06 relaxed the atoms to 0.005 eV/Å without strain, and to 0.01 at each strain of the series. DD-r²SCAN and r²SCAN each moved the atoms again, without strain. Each method has its own lattice and elastic constants, and its cutoff's middle is 510 eV in HSE06, 570 eV in DD-r²SCAN and 570 eV in r²SCAN. DD-r²SCAN is a dielectric-dependent global hybrid on r²SCAN, whose 22.6% of exact exchange is the inverse of r²SCAN's optical permittivity. Each relaxed cell was searched for lower electronic states. A strained one starts from the unstrained structure and magnetic order, so another form may come lower under strain. Dipoles come from the stress less the perfect supercell's, averaged over the defect's own symmetry. Charged formation energies have Kumagai and Oba's correction, with r²SCAN's static permittivity and its slope in the strain. Their dipoles take the band edge's own slope, in place of the program's estimated offset.", "known_error": "Against measurements, and as a share of their mean size, HSE06 missed the volumes of 12 dopants in Si, Ge, GaAs and diamond by 20% on average, the pressure shifts of 16 levels in Si, Ge, GaAs and InP by 19%, and the traceless dipoles of 6 defects in Si and diamond by 26%, with every clear sign right. Most of those levels' shifts are largely the band's own. No other host was checked, and so no oxide or nitride.", "definitions": "Strain and stress are positive in tension. The conventional cell's a lies along x and its b in the plane of x and y, and tensors are listed as xx, yy, zz, yz, xz and xy. The elastic dipole is minus the formation energy's slope in the strain, with the atoms' chemical potentials fixed. The relaxation volume is that energy's slope in the pressure, where 1 Å³ is 6.24 meV/GPa. It's the crystal's change of volume at a fixed number of sites. An atom's listed neighbours are only its nearest, and may leave out bonds that are over about a tenth longer. So these volumes and the series leave out the new site that a vacancy's atom may take elsewhere, which its formation volume and enthalpy would include. A charged defect's values depend on where its electrons go, and have the Fermi level tied to the valence band's top unless they name the conduction band. Where a strain splits either edge, dipoles and slopes take its mean, while the series takes the highest valence state and the lowest conduction one. Under biaxial strain the crystal is a film on the named plane with a free face, and under uniaxial stress a bar along the named direction with free sides, both by linear elasticity. Slopes are for the printed orientation under each equivalent plane or direction. The series takes at each sign the one that lowers the energy most, as if the defect could turn. The values hold only for the printed form and its copies under the host's symmetry. Any form on an unlike site or along an unlike bond wasn't strained, though it can lie close in energy and have slopes of the other sign.", "notes": ["This host's stress is far from linear in a strain of 1%, so its elastic constants, and the volumes and slopes that rest on them, are rough.", "By the search it can also take the charge +1 and +2, at which it wasn't strained.", "The series has no value for the charge -2 at a biaxial strain of -2% and a biaxial strain of -1%, since the whole supercell distorted, so the strained host may not be stable around it."], "host_crystal": {"space_group": "R-3c", "a_b_c_Å": {"HSE06": [5.359, 5.359, 13.07], "DD-r²SCAN": [5.341, 5.341, 13.046], "r²SCAN": [5.369, 5.369, 13.111]}, "volume_per_atom_Å3": {"HSE06": 10.83, "DD-r²SCAN": 10.74, "r²SCAN": 10.91}, "bulk_modulus_GPa": {"HSE06": 200, "DD-r²SCAN": 211, "r²SCAN": 200}, "elastic_constants_in_HSE06_GPa": {"C11": 333, "C12": 166, "C13": 95, "C14": 47, "C24": -47, "C33": 425, "C44": 115, "C56": 47, "C66": 83}, "band_gap_eV": {"HSE06": 5.46, "DD-r²SCAN": 6.22, "r²SCAN": 4.39}, "gap_under_pressure_meV_per_GPa": {"HSE06": -9.1, "DD-r²SCAN": -8.3, "r²SCAN": -5.9}, "dipole_to_add_per_unit_charge_for_the_conduction_band_in_HSE06_eV": [-3.9, -3.9, 2.6, 0.0, 0.0, 0.0]}, "states": [{"charge": -2, "net_spin_μB": 0, "structure_in_HSE06": {"point_group_within_0.1_Å": "1", "in_words": "One Si has 6 O at 1.71 to 1.83 Å, and lies on a site of Al, which in the perfect crystal has 6 neighbours at a mean 1.90 Å. A site of Al, which in the perfect crystal has 6 neighbours at a mean 1.90 Å, is empty, with 6 O at 2.04 to 2.14 Å from its middle.", "nearest_atoms_Å": ["Si 1.36 0.78 -1.10", "O 0.09 0.22 -0.12", "O 2.70 1.35 -2.12", "O 1.18 -0.71 -2.15", "O 2.56 -0.12 -0.06", "O 1.54 2.27 -0.06", "O 0.16 1.68 -2.16", "O -1.19 -2.45 -0.05", "O -2.88 -0.09 -0.07", "O -1.52 0.90 2.24", "O 0.17 -1.45 2.27", "O -2.73 -1.76 2.27"]}, "Bader_charges_and_volumes_in_HSE06": "Si +3.30 e and 2.5 Å³; the perfect host's Al +2.59 e and 3.1 Å³; the perfect host's La +2.19 e and 16.3 Å³; the perfect host's O -1.59 e and 11.6 Å³", "elastic_dipole_eV": {"HSE06": [5.2, 4.4, 5.4, -0.1, -0.5, 0.6], "DD-r²SCAN": [4.8, 4.0, 5.4, -0.2, -0.5, 0.6], "r²SCAN": [4.6, 3.8, 5.0, -0.2, -0.5, 0.6]}, "relaxation_volume_Å3": {"HSE06": 4.0, "DD-r²SCAN": 3.6, "r²SCAN": 3.6}, "relaxation_volume_with_the_Fermi_level_at_the_conduction_band_Å3": {"HSE06": 6.9, "DD-r²SCAN": 6.2, "r²SCAN": 5.4}, "slopes_of_the_formation_energy": {"meV_per_%_of_biaxial_strain": {"(0 0 1)": {"HSE06": -71, "DD-r²SCAN": -64, "r²SCAN": -62}}, "meV_per_%_of_strain_under_uniaxial_stress": {"[1 0 0], [1 1 0]": {"HSE06": -23, "DD-r²SCAN": -22, "r²SCAN": -22}, "[0 1 0]": {"HSE06": -2, "DD-r²SCAN": -2, "r²SCAN": 1}}}}], "agreement_of_the_methods": "Each of the defect's volumes and slopes has 3 methods. Of the 4 that aren't close to zero, they agree on every sign, and their range is a median 12% of the largest size.", "series_in_HSE06": {"hydrostatic_pressure": {"volume_change_%": [-1.5, 0.0, 1.5], "pressure_GPa": [3.1, 0.0, -2.89], "band_gap_eV": [5.426, 5.456, 5.486], "charge_-2": {"change_in_formation_energy_meV": [65, 0, -80], "mean_distance_from_Si_to_its_6_nearest_O_Å": [1.793, 1.8, 1.807], "mean_distance_from_an_empty_site_of_Al_to_its_neighbours_Å": [2.036, 2.057, 2.078]}}, "biaxial_strain_on_(0 0 1)": {"strain_%": [-2.0, -1.0, 0.0, 1.0, 2.0], "stress_GPa": [-9.81, -4.72, 0.0, 4.4, 8.5], "volume_change_per_unit_strain": 1.55, "band_gap_eV": [5.244, 5.36, 5.456, 5.516, 5.526], "rise_of_the_valence_top_beyond_its_mean_slope_meV": [13, 3, 0, 23, 87], "charge_-2": {"change_in_formation_energy_meV": [null, null, 0, -141, -414], "mean_distance_from_Si_to_its_6_nearest_O_Å": [null, null, 1.8, 1.808, 1.817], "mean_distance_from_an_empty_site_of_Al_to_its_neighbours_Å": [null, null, 2.057, 2.084, 2.114]}}, "uniaxial_stress_along_[1 0 0]_unless_another_is_named": {"strain_%": [-1.0, 0.0, 1.0], "stress_GPa": [-2.82, 0.0, 3.0], "volume_change_per_unit_strain": 0.34, "band_gap_eV": [4.99, 5.456, 5.163], "rise_of_the_valence_top_beyond_its_mean_slope_meV": [78, 0, 32], "charge_-2": {"direction": ["[0 1 0]", null, "[1 0 0]"], "change_in_formation_energy_meV": [-157, 0, -92], "mean_distance_from_Si_to_its_6_nearest_O_Å": [1.798, 1.8, 1.802], "mean_distance_from_an_empty_site_of_Al_to_its_neighbours_Å": [2.053, 2.057, 2.064]}}}, "run_times": ["HSE06 relaxation and search for lower states of the perfect supercell, in the DFT code (160 atoms): 37 s on one H200.", "HSE06 relaxation and search for lower states, in the DFT code (159 atoms): 40 s on one H100.", "HSE06 relaxations and searches for lower states under strain of the perfect supercell, in the DFT code, 4 runs (160 atoms): 52 to 96 s each on one H200.", "HSE06 relaxations and searches for lower states under strain, in the DFT code (159 atoms): 206 s on one H100.", "DD-r²SCAN relaxation and search for lower states of the perfect supercell, in the DFT code (160 atoms): 49 s on one H200.", "DD-r²SCAN relaxation and search for lower states, in the DFT code (159 atoms): 40 s on one H100.", "r²SCAN relaxation and search for lower states of the perfect supercell, in the DFT code (160 atoms): 339 s on 8 vCPUs (AMD EPYC).", "r²SCAN relaxation and search for lower states, in the DFT code (159 atoms): 240 s on 8 vCPUs (AMD EPYC 9755)."]}